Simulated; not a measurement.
{"formula": "YV2B6", "space_group": "P6/mmm", "property": "orbital make-up of the electronic states", "method": {"name": "r²SCAN, with Löwdin's projections of the states", "program": "our DFT code", "known_error": "In our tests on 61 crystals, our DFT code and VASP agreed within 0.05 eV on a centre and 1 point on a share nine times in ten, but another choice of orbitals often changes a share by 10 to 60% of itself, and typically moves a centre by 0.1 eV, or by 0.3 for an early metal's d and 0.7 for a metal's p."}, "notes": ["Our DFT code projects the states on free atoms' orbitals, made orthogonal by Löwdin's method, and our own script averages over energy, so counts and shares are approximate.", "A shell's centre is the mean energy of the middle 80% of its filled states, over all its element's atoms, and its marks are the means around their 10% and 90% points. Its count includes its share of the bonds, so a formally empty shell has one too.", "Energies are from the Fermi level, and states are counted down to −17 eV. A shell may have gaps between its marks, so its centre is a mean and needn't be a level. Weight in a distant band can pull a mark far out, and the centre too.", "Densities of states are of both spins, and are converged to about 5%, except beside narrow peaks and in dips. Those at the Fermi level are averaged over about 0.1 eV, so beside a steep edge they take in its tail.", "The rest of the states lies in shells that aren't named, such as most elements' outer s, or in no orbital, as between the atoms. Most metals' empty p shells aren't projected on, so their neighbours' counts and shares take in part of that weight.", "The d shell of Y is wide enough to take in part of the neighbours' states, so its weight in the filled states and at the Fermi level can be too high."], "caution": "The crystal's structure or ground state is in some doubt; see the notes after the results.", "structure": {"cell": {"a": 5.329, "c": 3.423}, "sites": [["Y", "1a", 0, 0, 0], ["V", "2c", "1/3", "2/3", 0], ["B", "6k", 0.3418, 0, 0.5]], "relaxed_in": "r²SCAN", "starting_structure": "a guess, made by putting other elements into a known structure and scaling its cell"}, "values": {"filled_shells": {"Y 4d": {"electrons_per_atom": 2.3, "centre_eV": -4.45, "lower_mark_eV": -10.2, "upper_mark_eV": -1.3}, "V 3d": {"electrons_per_atom": 3.7, "centre_eV": -2.47, "lower_mark_eV": -6.1, "upper_mark_eV": -0.6}, "B 2p": {"electrons_per_atom": 2.5, "centre_eV": -4.79, "lower_mark_eV": -9.4, "upper_mark_eV": -2.2}}, "states_at_the_fermi_level_per_eV_per_atom": 0.27, "mean_states_per_eV_per_atom_in_ranges_from_the_fermi_level": {"−1.5 to 0 eV": 0.22, "−0.3 to 0 eV": 0.23, "0 to 0.3 eV": 0.28, "0 to 1.5 eV": 0.46}, "shares_at_the_fermi_level_percent": {"V 3d": 74, "B 2p": 18, "Y 4d": 6, "the rest": 2}, "states_at_the_fermi_level_per_eV_per_atom_of_its_element": {"Y 4d": 0.16, "V 3d": 0.92, "B 2p": 0.073}}, "ground_state": {"method": "r²SCAN", "program": "our DFT code", "energy_above_hull_meV_per_atom": 172, "magnetic_order": "antiferromagnetic"}, "notes_on_the_results": {"notes": ["Within 1.5 eV of the Fermi level the density of states, per eV and atom and averaged over about 0.1 eV, is highest (0.81) at +1.25 eV. Within 1.5 eV of the Fermi level it is lowest (0.096) at −0.60 eV.", "The remaining notes are on the crystal's structure and ground state.", "Only some starts reach its moments, and DFT often gives such a metal moments that the real one lacks, so this one's may not be real."]}, "run_times": {"this_property": ["Our DFT code, r²SCAN single point with density of states (18 atoms, 320 k-points, 1,960-point k-mesh for the density of states, spin-polarised): 18 s on 16 vCPUs (AMD EPYC)."]}}